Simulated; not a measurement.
{"formula": "CsP2AtO8", "space_group": "C2/m", "property": "orbital make-up of the electronic states", "method": {"name": "r²SCAN, with Löwdin's projections of the states", "program": "our DFT code", "known_error": "In our tests on 61 crystals, our DFT code and VASP agreed within 0.05 eV on a centre and 1 point on a share nine times in ten, but another choice of orbitals often changes a share by 10 to 60% of itself, and typically moves a centre by 0.1 eV, or by 0.3 for an early metal's d and 0.7 for a metal's p."}, "notes": ["Our DFT code projects the states on free atoms' orbitals, made orthogonal by Löwdin's method, and our own script averages over energy, so counts and shares are approximate.", "A shell's centre is the mean energy of the middle 80% of its filled states, over all its element's atoms, and its marks are the means around their 10% and 90% points. Its count includes its share of the bonds, so a formally empty shell has one too.", "What a shell has below the lowest energy that is counted, as in the 2s bands of N, O and F, is left out, so its count can be short.", "Energies are from the valence-band top, and states are counted down to −12 eV, or −17 for Cs 5p. A shell may have gaps between its marks, so its centre is a mean and needn't be a level. Weight in a distant band can pull a mark far out, and the centre too.", "The shares of the highest filled and the lowest empty state are means over any states that are degenerate with them. Those within 0.3 eV can differ, since a flatter band nearby can outweigh that state.", "The rest of the states lies in shells that aren't named, such as most elements' outer s, or in no orbital, as between the atoms. Most metals' empty p shells aren't projected on, so their neighbours' counts and shares take in part of that weight.", "The empty d shell of Cs isn't projected on, so the other atoms' shares take in part of that weight.", "These states are calculated without spin–orbit coupling, which would split At 6p and Cs 5p.", "The remaining notes are on the crystal's structure and ground state.", "Nearly all the compounds of At from which the hull is built are copies of like elements' compounds, so a missing competing phase is likelier than usual.", "Spin–orbit coupling, left out unless a result names it, is strong in At. In our r²SCAN tests it raised four astatides' formation energies by 0.2 eV per At atom, lowered KAtF₄'s by as much, and narrowed the astatides' gaps by up to 0.9 eV.", "The gap in r²SCAN is typically 20 to 30% too narrow, by our tests.", "With spin–orbit coupling a gap in r²SCAN is usually too narrow, so it needn't be nearer the real one than the gap without."], "values": {"filled_shells": {"Cs 5p": {"electrons_per_atom": 6.0, "centre_eV": -5.35, "lower_mark_eV": -5.6, "upper_mark_eV": -4.3}, "P 3p": {"electrons_per_atom": 1.1, "centre_eV": -4.9, "lower_mark_eV": -7.7, "upper_mark_eV": -1.8}, "At 6p": {"electrons_per_atom": 1.9, "centre_eV": -7.04, "lower_mark_eV": -9.2, "upper_mark_eV": -2.8}, "O 2p": {"electrons_per_atom": 5.0, "centre_eV": -2.81, "lower_mark_eV": -6.9, "upper_mark_eV": -0.5}}, "shares_within_0.3_eV_of_the_valence_band_top_percent": {"O 2p": 93, "P 3p": 1, "the rest": 6}, "shares_within_0.3_eV_of_the_conduction_band_bottom_percent": {"At 6p": 55, "O 2p": 23, "P 3p": 4, "the rest": 18}, "shares_of_the_highest_filled_state_percent": {"O 2p": 91, "the rest": 9}, "shares_of_the_lowest_empty_state_percent": {"At 6p": 55, "O 2p": 19, "P 3p": 3, "the rest": 24}}, "structure": {"cell": {"a": 8.474, "b": 5.417, "c": 9.023, "beta": 95.99}, "sites": [["Cs", "2a", 0, 0, 0], ["P", "4i", 0.3754, 0, 0.6923], ["At", "2c", 0, 0, 0.5], ["O", "4i", 0.2502, 0, 0.5518], ["O", "4i", 0.3134, 0, 0.8394], ["O", "8j", 0.0173, 0.2682, 0.3273]], "relaxed_in": "r²SCAN", "starting_structure": "a guess, made by putting other elements into another crystal's structure, with its cell estimated from like compounds, by learned potentials and a fit to DFT's volumes"}, "ground_state": {"method": "r²SCAN", "program": "our DFT code", "energy_above_hull_meV_per_atom": 0, "magnetic_order": "none"}, "notes_on_the_results": {"notes": ["The highest energy at which Cs 5p holds most of the states is −5.11 eV, with no empty range between that and the next filled states."]}, "run_times": {"this_property": ["Our DFT code, r²SCAN single point with density of states (12 atoms, 108 k-points, 1,008-point k-mesh for the density of states): 28 s on 16 vCPUs (Intel Xeon)."]}}